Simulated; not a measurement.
{"material": "Pm-3m ZrRh₃(110) on Cc Cu₂SnS₃(010)", "family": "metals on semiconductors and insulators", "design": {"substrate": "Cu2SnS3", "film": "ZrRh3", "fit": 1}, "method": "One abrupt interface between two stoichiometric slabs in vacuum, at 0 K, with the film strained to the substrate. Indices are on the axes of each space group's standard setting. Each crystal was relaxed beforehand in r²SCAN+rVV10 in VASP. The learned potential PET-MAD ranked its faces and endings, and with D3 chose the arrangement, and but for magnetic metals and some other magnets set the film's thinning and inner displacements and each slab's far face, which DFT holds as they are. r²SCAN+rVV10 in our DFT code (PAW, 480 eV, dipole correction) relaxed up to 6 Å on each side of the interface, and the same atoms of each slab alone, for up to three pairs of endings. The values are those of the pair with the highest work of separation less the cost of its two cuts, which is the potential's less what the bare slabs gain in DFT. Band edges are those of the unstrained bulk crystals in HSE06, plus any spin–orbit shift from r²SCAN in VASP, lined up by the atoms' potentials in each slab's middle, and followed to the interface along any field there.", "check_against_measurements": {"summary": "The barriers were compared with published measurements on 249 pairs, whatever face was measured and with a pair's two barriers related by its measured gap, and were 0.45 eV off for electrons and 0.53 for holes (root mean square), with the largest misses on wide gaps. Their differences between two substrates under one metal beat predicting none, though for electrons only narrowly without the gaps of over 5 eV, but those between two metals on one substrate didn't: they were 0.44 eV off against 0.38, though 70% of those measured at 0.2 eV or more had the right sign. The works were compared with those of 62 pairs, mostly from liquid drops on ceramics or glass and then raised by 28% (the median by which the solid metals' calculated surface energies exceed their liquids' measured surface tensions), and were 0.76 J/m² too high on average, most of all on nitrides, SiC and diamond, and their differences were worse than predicting none (1.04 against 0.54 J/m²). The dipole is unchecked. Where two metals' barriers were calculated to differ by 0.65 eV or more, the measured difference was typically a third of that, so a ranking of metals is the calculation's, and may not hold in real contacts. The 25 electron barriers that were calculated at 0.6 eV or less, with 1.5 eV or more for holes, were 0.5 eV too low on average. About a fifth of the library was added after this comparison: most of its magnets, ordered alloys and semimetals, every crystal of over 24 atoms, and those with Pr, Nd or a noble gas. Eleven electron barriers with those metals, seven of them Cr's, were then 0.77 eV off, or 0.43 without Cr on BN, which was 2.2 eV too low. Three more were stopped unfinished.", "properties": {"electron barrier": {"bar": "missed, with an error in a change of substrate of 0.63 eV, against a bar of 0.40 and 1.31 for predicting no change", "least_change_taken_as_resolved": "0.65 eV"}, "hole barrier": {"bar": "missed, with an error in a change of substrate of 0.80 eV, against a bar of 0.40 and 1.71 for predicting no change", "least_change_taken_as_resolved": "0.8 eV"}}, "failed": {"a barrier's change between two metals on one substrate": "an error of 0.44 eV, against a bar of 0.40 and 0.38 for predicting no change", "work of separation": "an error in a change of 1.04 J/m², against a bar of 0.45 and 0.54 for predicting no change"}}, "known_limit": "Against measurements of liquid metals on crystals with a gap, this method's works of separation did worse than predicting no change. They are those of ideal, clean faces, and can be many times the measured ones, above all on diamond, SiC and nitrides. Our DFT code often warns that a k-mesh, which is shifted off Γ, lacks the crystal's symmetry. For 107 bulk crystals with that warning, the HSE06 gaps were within 0.1 eV of VASP's. Its effect on the slabs is untested.", "warnings": ["Nothing tests how far the two crystals would react in time, or whether this interface could be grown. Other faces, endings or oxygen contents can give very different values."], "caution": "Some of these results are doubtful; see the notes after them.", "substrate": {"formula": "Cu2SnS3", "space_group": "Cc", "lattice_lengths_A": [6.613, 11.466, 6.634], "face": "(010)", "cells_in_the_ending": 1, "outer_planes_before_relaxing": "CuSnS₂, Cu₂S₂ at 1.9 Å", "on_the_relaxed_bare_face": "each element's outermost atom lies at a depth of 0.0 Å for S, 0.7 Å for Cu and 0.8 Å for Sn", "hse06_gap_eV": 0.6, "r2scan_rvv10_gap_without_spin_orbit_coupling_eV": 0.04, "spin_orbit_coupling_included": true, "bare_ionisation_energy_eV": 5.61, "bare_electron_affinity_eV": 5.01}, "film": {"formula": "ZrRh3", "space_group": "Pm-3m", "lattice_lengths_A": [3.922, 3.922, 3.922], "face": "(110)", "cells_in_the_ending": 1, "outer_planes_before_relaxing": "Rh₂, ZrRh at 1.4 Å, Rh₂ at 2.8 Å", "on_the_relaxed_bare_face": "each element's outermost atom lies at a depth of 0.0 Å for Rh and 1.3 Å for Zr", "note": "The lattice lengths are the unstrained crystal's, and the bare levels the strained film's.", "bare_work_function_eV": 4.44}, "fit": "2 cells of ZrRh₃(110) on 1 of Cu₂SnS₃(010), with [1-1-1] along [100], in 41.3 Å² and 88 atoms; the film is strained by −2.3% and −2.7% in the plane and +2.1% along its normal", "values": {"electron_barrier_eV": -0.06, "hole_barrier_eV": 0.66, "work_of_separation_J_per_m2": 3.03, "shortest_distance_across_A": 2.24, "interface_dipole_eV": -0.51}, "standard_errors": {"work_of_separation_J_per_m2": 0.01, "electron_barrier_eV": 0.24, "hole_barrier_eV": 0.24, "interface_dipole_eV": 0.53, "shortest_distance_across_A": 0.03}, "definitions": {"electron_barrier_eV": "The substrate's conduction edge less the Fermi level.", "hole_barrier_eV": "The Fermi level less the substrate's valence edge.", "work_of_separation_J_per_m2": "The energy to part the interface into two relaxed slabs, with the film still strained.", "shortest_distance_across_A": "The shortest distance between an atom of the substrate and one of the film.", "interface_dipole_eV": "How far joining raises the film's levels against the substrate's, from where a common vacuum level puts them.", "standard_errors": "Rough allowances for tied endings, a field in a slab, charge in r²SCAN's bands or a semimetal's gap on the k-mesh. They aren't statistical, and leave out the method's own error."}, "search": ["the learned potential PET-MAD, with D3's dispersion, relaxed 32 placings of 4 pairs of endings, and has a work of separation of 3.17 J/m² for this one", "Cu₂SnS₃ ends, before relaxing and in one cell of its face, in CuSnS₂, Cu₂S₂ at 1.9 Å", "ZrRh₃ ends, before relaxing and in one cell of its face, in Rh₂, ZrRh at 1.4 Å, Rh₂ at 2.8 Å"], "other_endings": ["in the same DFT with Cu₂SnS₃ ending in CuS, CuSnS₂ at 2.0 Å (the cut goes through a plane of Cu₂S₂, and leaves it partly filled, with CuS) and ZrRh₃ ending in ZrRh, Rh₂ at 1.4 Å, ZrRh at 2.8 Å, which ranks 0.02 J/m² behind: electron barrier 0.20 eV, hole barrier 0.40 eV, dipole −1.48 eV and work of separation 3.01 J/m², with a bare ionisation energy of 5.80 eV for Cu₂SnS₃, a bare work function of 3.91 eV for ZrRh₃ and Rh–S nearest across (its joined cell's furthest atom, of S, moved 2.26 Å; less sure, for charge in r²SCAN's own bands, a rearranged joined cell and the start of a reaction or of mixing)", "in the same DFT with Cu₂SnS₃ ending in CuS, CuSnS₂ at 2.0 Å (the cut goes through a plane of Cu₂S₂, and leaves it partly filled, with CuS), which ranks 0.11 J/m² behind: electron barrier 0.12 eV, hole barrier 0.49 eV, dipole −0.87 eV and work of separation 2.93 J/m², with a bare ionisation energy of 5.80 eV for Cu₂SnS₃ and Rh–S nearest across (its joined cell's furthest atom, of S, moved 4.11 Å; less sure, for charge in r²SCAN's own bands, a rearranged joined cell and the start of a reaction or of mixing)", "another pair of endings ties with the first, in this ranking or in the potential's alone, so its values could have come first"], "bonding": "shortest distance across 2.24 Å (Rh–S, the film's atom first); contacts within 1.17 times their covalent radii and 0.7 Å of both atoms' shortest: Rh–S 9.7 per nm² at 2.24–2.25 Å, Rh–Sn 12.1 per nm² at 2.65–2.82 Å, Rh–Cu 4.8 per nm² at 2.67 Å", "structure": {"cell_A": [[6.613, 0.0, 0.0], [2.225, 6.25, 0.0], [0.0, 0.0, 50.4]], "symbols": "Cu S S Sn S Cu Cu S Sn S S Cu Cu S S Sn S Cu Cu S Sn S S Cu Cu S S Sn S Cu Cu S Sn S S Cu Cu S S Sn S Cu Cu S Sn S S Cu Zr Rh Rh Rh Zr Rh Rh Rh Zr Rh Rh Rh Zr Rh Rh Rh Zr Rh Rh Rh Zr Rh Rh Rh Zr Rh Rh Rh Zr Rh Rh Rh Zr Rh Rh Rh Zr Rh Rh Rh", "substrate_atoms": 48, "positions_from_the_learned_potential_A": [[0.35, 0.28, 8.2], [6.77, 2.39, 7.52], [4.48, 5.66, 7.46], [4.72, 3.4, 8.14], [7.67, 5.45, 9.43], [7.72, 3.14, 9.47], [5.48, 6.21, 9.46], [3.24, 2.29, 9.66], [2.3, 6.19, 11.34], [6.59, 2.45, 11.39], [4.59, 5.48, 11.45], [4.39, 3.19, 11.44], [3.28, 0.07, 13.35], [3.48, 2.35, 13.39], [7.7, 5.59, 13.45], [1.2, 3.09, 13.48], [4.4, 5.46, 15.15], [4.47, 3.18, 15.26], [0.05, 0.06, 15.29], [6.59, 2.34, 15.41], [5.61, 6.21, 17.08], [3.29, 2.46, 17.11], [7.9, 5.48, 17.17], [7.7, 3.2, 17.21], [6.59, 0.07, 19.08], [6.79, 2.35, 19.12], [4.4, 5.59, 19.18], [4.5, 3.09, 19.21], [7.7, 5.46, 20.88], [1.17, 3.18, 21.0], [3.36, 0.06, 21.03], [3.28, 2.34, 21.14], [2.31, 6.21, 22.81], [6.59, 2.46, 22.84], [4.6, 5.48, 22.91], [4.4, 3.2, 22.94], [3.28, 0.08, 24.82], [3.47, 2.33, 24.81], [7.66, 5.6, 24.88], [1.2, 3.09, 24.96], [4.36, 5.45, 26.56], [4.47, 3.18, 26.63], [0.06, 0.11, 26.64], [6.59, 2.37, 26.91], [4.71, 5.71, 28.96], [3.45, 2.64, 28.58], [8.01, 5.55, 28.58], [1.24, 3.26, 28.58], [4.65, 0.99, 42.87], [4.66, 5.68, 42.94], [4.66, 3.34, 41.62], [2.44, 1.77, 41.62], [4.66, 5.68, 40.17], [4.65, 0.99, 40.21], [2.45, 1.78, 38.77], [4.65, 3.33, 38.77], [4.65, 0.99, 37.37], [4.66, 5.68, 37.37], [4.66, 3.34, 35.95], [2.45, 1.78, 35.95], [4.66, 5.68, 34.55], [4.65, 0.99, 34.55], [2.44, 1.78, 33.14], [4.66, 3.33, 33.15], [4.65, 1.0, 31.76], [4.66, 5.68, 31.79], [4.67, 3.36, 30.31], [2.44, 1.71, 30.35], [2.46, 4.12, 42.87], [6.86, 2.55, 42.94], [0.24, 0.21, 41.62], [6.86, 4.9, 41.62], [6.86, 2.56, 40.17], [2.45, 4.12, 40.21], [6.87, 4.9, 38.77], [0.23, 0.21, 38.77], [2.45, 4.12, 37.37], [6.86, 2.56, 37.37], [0.24, 0.21, 35.95], [6.87, 4.9, 35.95], [6.86, 2.56, 34.53], [2.46, 4.12, 34.53], [6.87, 4.9, 33.14], [0.23, 0.22, 33.15], [2.47, 4.13, 31.71], [6.86, 2.56, 31.69], [0.26, 0.22, 30.31], [6.81, 4.91, 30.35]], "relaxed_positions_A": [[0.35, 0.28, 8.2], [6.77, 2.39, 7.52], [4.48, 5.66, 7.46], [4.72, 3.4, 8.14], [7.67, 5.45, 9.43], [7.72, 3.14, 9.47], [5.48, 6.21, 9.46], [3.24, 2.29, 9.66], [2.3, 6.19, 11.34], [6.59, 2.45, 11.39], [4.59, 5.48, 11.45], [4.39, 3.19, 11.44], [3.28, 0.07, 13.35], [3.48, 2.35, 13.39], [7.7, 5.59, 13.45], [1.2, 3.09, 13.48], [4.4, 5.46, 15.15], [4.47, 3.18, 15.26], [0.05, 0.06, 15.29], [6.59, 2.34, 15.41], [5.61, 6.21, 17.08], [3.29, 2.46, 17.11], [7.9, 5.48, 17.17], [7.7, 3.2, 17.21], [6.59, 0.07, 19.08], [6.79, 2.35, 19.12], [4.4, 5.59, 19.18], [4.5, 3.09, 19.21], [7.7, 5.46, 20.88], [1.17, 3.18, 21.0], [3.36, 0.06, 21.03], [3.28, 2.34, 21.14], [2.31, 6.21, 22.81], [6.59, 2.46, 22.84], [4.6, 5.48, 22.91], [4.4, 3.2, 22.94], [3.28, 0.07, 24.82], [3.48, 2.32, 24.81], [7.66, 5.59, 24.88], [1.19, 3.08, 24.97], [4.37, 5.46, 26.56], [4.47, 3.19, 26.63], [0.06, 0.11, 26.63], [6.6, 2.38, 26.95], [4.68, 5.69, 29.0], [3.49, 2.6, 28.6], [7.99, 5.6, 28.59], [1.33, 3.32, 28.55], [4.64, 0.98, 42.92], [4.65, 5.67, 42.98], [4.65, 3.33, 41.67], [2.44, 1.76, 41.67], [4.66, 5.68, 40.22], [4.64, 0.99, 40.26], [2.44, 1.77, 38.81], [4.65, 3.33, 38.82], [4.64, 0.99, 37.41], [4.66, 5.68, 37.41], [4.65, 3.33, 36.0], [2.44, 1.77, 36.0], [4.66, 5.68, 34.6], [4.64, 0.99, 34.59], [2.44, 1.78, 33.19], [4.66, 3.33, 33.2], [4.65, 0.99, 31.84], [4.66, 5.68, 31.82], [4.65, 3.37, 30.36], [2.43, 1.71, 30.38], [2.45, 4.11, 42.92], [6.85, 2.55, 42.98], [0.23, 0.21, 41.67], [6.86, 4.89, 41.67], [6.85, 2.55, 40.22], [2.45, 4.11, 40.26], [6.86, 4.9, 38.81], [0.23, 0.2, 38.82], [2.45, 4.11, 37.41], [6.85, 2.55, 37.41], [0.23, 0.21, 36.0], [6.86, 4.89, 36.0], [6.85, 2.55, 34.59], [2.45, 4.12, 34.59], [6.86, 4.89, 33.19], [0.23, 0.22, 33.2], [2.45, 4.12, 31.81], [6.85, 2.55, 31.69], [0.26, 0.19, 30.36], [6.8, 4.91, 30.38]], "largest_force_eV_per_A": 0.025}, "notes_on_the_results": {"warnings": ["r²SCAN all but closes Cu₂SnS₃'s gap, so its edges are less sure.", "The Fermi level has reached r²SCAN's own conduction band, whose carriers hold it back, so the barriers are less sure. The edges are read just behind the relaxed atoms.", "A negative barrier's size isn't reliable, since the edges were corrected after the charge had settled, and the k-mesh misses the band's extremum. It means that there is little or no barrier, and that the other is about the gap.", "The crystals have begun to react or mix, and the values include that. These atoms have lost at least half of their shortest bonds to their own crystal, and are bonded to the other: 1 Sn of Cu₂SnS₃ (from S to Rh)."]}, "run_times": ["structure search with the learned potential PET-MAD and D3 (88 atoms): 224 s on 16 vCPUs (AMD EPYC).", "r²SCAN+rVV10 potentials and edges of a bulk crystal in our DFT code (12 atoms): 27 s on 16 vCPUs (Intel Xeon).", "HSE06 band edges of a bulk crystal in our DFT code (12 atoms): 27 s on 16 vCPUs (AMD EPYC).", "r²SCAN+rVV10 relaxation of a slab in our DFT code, 7 runs (40 to 88 atoms): 69 to 721 s each on 16 vCPUs (AMD EPYC, Intel Xeon).", "r²SCAN+rVV10 single point of a slab in our DFT code, 7 runs (40 to 88 atoms): 32 to 399 s each on 16 vCPUs (AMD EPYC, Intel Xeon)."]}